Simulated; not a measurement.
{"title": "N dissolved in AuAl₂, between its sites and at its vacancies", "series": ["Light impurities in AuAl₂, at Al vacancies", "Light impurities in AuAl₂, at Au vacancies", "Light impurities in AuAl₂, between the sites", "N in intermetallic compounds, at vacancies", "N in intermetallic compounds, between the sites"], "method": "Plane-wave PAW DFT in VASP 6.6.1, in a neutral periodic cell of the ideal crystal, of fixed size, with no spin–orbit coupling. The supercells have no spin, though PBEsol tested the guest's main structures for a moment. The learned potentials PET-MAD-S 1.6 and PET-OMat-S 1.0 proposed structures and shaped the optimiser's steps, and give none of the values. r²SCAN relaxed them with quicker settings: a coarse 2×2×2 k-mesh, a smearing of 0.2 eV, a cutoff of 400 eV, and softer PAW datasets, some with fewer semicore shells. Those also gave the guest's force constants, by central differences with the host held still. Its final energies are single points at 500 eV, with the recommended or harder datasets, on a 5×5×5 mesh in the coarse mesh's density (Harris's energy), extrapolated from a smearing of 0.1 eV to none. For those each structure was given any symmetry that it had within 0.1 Å, and stretched to those datasets' lattice, which was relaxed at 800 eV. r²SCAN+rVV10, PBEsol and RPBE gave single points at those structures on the coarse mesh, stretched to each one's own lattice (for r²SCAN+rVV10 only to first order, by the pressure), and take r²SCAN's correction for the mesh and its force constants. Each relaxed its own gases and elements.", "search": "Each potential relaxed the guest from starts all over the crystal and within 2.8 Å of each vacancy, and shook the lowest forms. Forms with a neighbour of another element in the vacancy, and the guest at that neighbour's site, were also sought. r²SCAN screened the unlike low ones by single points, and relaxed the likeliest. A lower form can be missed, and the guest meets no other defect or guest. Twenty random cases were searched again, harder and from another seed but with the same potentials. They gave no lower interstitial, and one trap that was 0.04 eV lower. ", "definitions": "A solution energy is that of putting one guest atom in the crystal, in the lowest form found, and is positive where that costs energy. It's static unless it has the zero-point energies, of the guest and the gas alone. At a vacancy the guest may take the empty site or lie beside it, and the removed atom joins its own pure element (face-centred cubic Al; face-centred cubic Au), so those energies are lower in a crystal that is poor in that element, and the sites are not for one equilibrium. A binding energy is that gained when an interstitial guest meets a vacancy that is already there. A solubility is the guests per host atom in equilibrium with 1 bar of each named gas, for an ideal gas and guests that don't meet. Above about −2 it only says how far the guest's activity must fall for the solution to be dilute, and any compound that the guest forms with the host would cap it. Values at a temperature count the guest's own harmonic vibrations and its equivalent places, but not the host's vibrations, expansion, melting or changes of phase, which can be worth a decade or two. A relaxation volume is the defect's swelling of the crystal at a fixed shape: the rise in the cell's pressure times its volume, over the bulk modulus for an even scaling of the perfect crystal. A free crystal's can differ much where the crystal is anisotropic or its atoms shift under pressure, and a small one even in sign. The strain energy is roughly what the even swelling would release, and hasn't been taken off.", "known_errors": "We found no sound measurement for this sort of guest and host, so these values are unchecked. In tests, a still finer mesh moved solution and binding energies by up to 0.07 eV (6%) in eight cases, harder datasets at 600 eV by up to 0.04 eV (1%) in six, and a self-consistent density moved five solution energies by up to 0.03 eV (1%). Seventeen metals' vacancies were within 3% of a second program's. The fine mesh's own correction can be 0.6 eV (20 to 60%), so the other methods, which borrow it, aren't wholly independent. The cell's size wasn't tested. Relaxation volumes come from the coarse mesh, and were up to 12% off for five interstitials, and probably about 20% for copper's vacancy, though one doubtful test gave 50%.", "host": {"name": "AuAl₂", "structure": "fluorite", "space_group": "Fm-3m (225)", "r²SCAN lattice constants, Å": [6.005, 6.005, 6.005], "r²SCAN bulk modulus, under a uniform stretch with no relaxation, GPa": 119, "supercell": "96 sites, about 12 Å or more from their images", "formation energy, eV per atom": {"r²SCAN": -0.49, "r²SCAN+rVV10": -0.47, "PBEsol": -0.46, "RPBE": -0.42}, "r²SCAN mean Bader charges, e": {"Au": -3.61, "Al": 1.81}}, "forms": {"as an interstitial": {"solution energy, eV": {"from N₂ gas": {"static": {"r²SCAN": 1.36, "r²SCAN+rVV10": 1.26, "PBEsol": 1.29, "RPBE": 1.7}, "with zero-point energies": {"r²SCAN": 1.36, "r²SCAN+rVV10": 1.26, "PBEsol": 1.29, "RPBE": 1.71}}, "from NH₃, leaving H₂": {"static": {"r²SCAN": 2.35, "r²SCAN+rVV10": 2.26, "PBEsol": 2.51, "RPBE": 2.52}, "with zero-point energies": {"r²SCAN": 1.91, "r²SCAN+rVV10": 1.82, "PBEsol": 2.09, "RPBE": 2.1}}}, "agreement": "r²SCAN, r²SCAN+rVV10, PBEsol and RPBE put the static solution energy from N₂ gas from 1.26 to 1.70 eV, a spread of 32% of r²SCAN's value.", "log₁₀ of the solubility in this form": {"under N₂": {"100 °C": {"r²SCAN": -22.1, "r²SCAN+rVV10": -20.8, "PBEsol": -21.1, "RPBE": -26.3}, "400 °C": {"r²SCAN": -13.8, "r²SCAN+rVV10": -13.1, "PBEsol": -13.3, "RPBE": -16.1}, "800 °C": {"r²SCAN": -9.9, "r²SCAN+rVV10": -9.4, "PBEsol": -9.5, "RPBE": -11.3}}, "under NH₃ and H₂": {"100 °C": {"r²SCAN": -25.4, "r²SCAN+rVV10": -24.2, "PBEsol": -27.7, "RPBE": -27.4}, "400 °C": {"r²SCAN": -13.1, "r²SCAN+rVV10": -12.4, "PBEsol": -14.3, "RPBE": -14.1}, "800 °C": {"r²SCAN": -7.1, "r²SCAN+rVV10": -6.7, "PBEsol": -7.9, "RPBE": -7.8}}}, "r²SCAN's lowest form": {"form": "The guest lies 1.64 Å from the nearest site, which is one of Au.", "guest's nearest atoms' distances, Å": {"Al": [2.0, 2.0, 2.0, 2.0], "Au": [2.21]}, "guest's Bader charge, e": -2.25, "guest's Bader volume, Å³": 15.7, "quanta of the guest's vibrations, meV": [53, 54, 54], "relaxation volume, Å³": 6.9, "strain energy of the fixed cell, eV": 0.01, "atoms around the guest (x y z from it, Å)": "Al 1.41 -0.01 1.41; Al -1.41 -0.01 1.41; Al 1.41 -0.01 -1.41; Al -1.41 -0.01 -1.41; Au 0.00 2.21 0.00; Au 0.00 -1.41 -3.05; Au 0.00 -1.41 3.05; Au -3.05 -1.41 0.00; Au 3.05 -1.41 0.00"}, "other low forms": [{"static energy over that form, eV": {"r²SCAN": 0.07, "r²SCAN+rVV10": 0.09, "PBEsol": 0.06, "RPBE": -0.02}, "in r²SCAN": {"form": "The guest lies 1.51 Å from the nearest site, which is one of Al.", "guest's nearest atoms' distances, Å": {"Al": [1.83, 1.93, 1.93], "Au": [2.19]}, "guest's Bader charge, e": -2.04, "guest's Bader volume, Å³": 15.4, "quanta of the guest's vibrations, meV": [43, 63, 74], "relaxation volume, Å³": 9.6, "strain energy of the fixed cell, eV": 0.02, "atoms around the guest (x y z from it, Å)": "Al 1.29 0.16 1.29; Al -1.69 0.03 0.93; Al 0.93 0.03 -1.69; Au -0.61 -2.01 -0.61; Al -2.03 -0.17 -2.03; Au -0.41 1.51 2.71; Au 2.71 1.51 -0.41; Al 1.11 2.98 1.11"}}]}, "at the Al vacancy": {"lone vacancy's formation energy, eV": {"r²SCAN": 1.92, "r²SCAN+rVV10": 2.01, "PBEsol": 1.94, "RPBE": 1.5}, "solution energy, with the making of the vacancy, eV": {"from N₂ gas": {"static": {"r²SCAN": 1.95, "r²SCAN+rVV10": 1.85, "PBEsol": 1.75, "RPBE": 1.92}, "with zero-point energies": {"r²SCAN": 1.96, "r²SCAN+rVV10": 1.86, "PBEsol": 1.76, "RPBE": 1.94}}, "from NH₃, leaving H₂": {"static": {"r²SCAN": 2.94, "r²SCAN+rVV10": 2.85, "PBEsol": 2.98, "RPBE": 2.74}, "with zero-point energies": {"r²SCAN": 2.51, "r²SCAN+rVV10": 2.41, "PBEsol": 2.56, "RPBE": 2.33}}}, "binding energy, eV": {"static": {"r²SCAN": 1.33, "r²SCAN+rVV10": 1.42, "PBEsol": 1.48, "RPBE": 1.27}, "with zero-point energies": {"r²SCAN": 1.32, "r²SCAN+rVV10": 1.42, "PBEsol": 1.47, "RPBE": 1.28}}, "agreement": "r²SCAN, r²SCAN+rVV10, PBEsol and RPBE put the static binding energy from 1.27 to 1.48 eV, a spread of 16% of r²SCAN's value.", "log₁₀ of the vacancies per host atom that would trap half of the guests": {"100 °C": {"r²SCAN": -18.0, "r²SCAN+rVV10": -19.3, "PBEsol": -20.0, "RPBE": -16.9}, "400 °C": {"r²SCAN": -9.9, "r²SCAN+rVV10": -10.7, "PBEsol": -11.0, "RPBE": -9.2}, "800 °C": {"r²SCAN": -6.1, "r²SCAN+rVV10": -6.6, "PBEsol": -6.8, "RPBE": -5.6}}, "in r²SCAN": {"form": "The guest lies 1.09 Å from the nearest site, which is one of Au. Site with no atom of its own within 0.7 Å: Au (1.1 Å from the guest). An atom of Au (3.2 Å from the guest) stands on a site of Al.", "guest's nearest atoms' distances, Å": {"Al": [1.89, 2.0, 2.0, 2.0]}, "guest's Bader charge, e": -2.38, "guest's Bader volume, Å³": 18.1, "quanta of the guest's vibrations, meV": [53, 53, 63], "relaxation volume, Å³": -9.0, "strain energy of the fixed cell, eV": 0.02, "atoms around the guest (x y z from it, Å)": "Al 1.09 1.09 1.09; Al 0.70 0.70 -1.74; Al -1.74 0.70 0.70; Al 0.70 -1.74 0.70; Au -1.84 -1.84 -1.84; Al -2.22 0.73 -2.22; Al 0.73 -2.22 -2.22; Al -2.22 -2.22 0.73; Au 2.42 2.42 -0.61; Au -0.61 2.42 2.42; Au 2.42 -0.61 2.42"}}, "at the Au vacancy": {"lone vacancy's formation energy, eV": {"r²SCAN": 3.09, "r²SCAN+rVV10": 3.07, "PBEsol": 2.85, "RPBE": 2.63}, "solution energy, with the making of the vacancy, eV": {"from N₂ gas": {"static": {"r²SCAN": 1.98, "r²SCAN+rVV10": 1.86, "PBEsol": 1.93, "RPBE": 2.3}, "with zero-point energies": {"r²SCAN": 1.98, "r²SCAN+rVV10": 1.86, "PBEsol": 1.93, "RPBE": 2.3}}, "from NH₃, leaving H₂": {"static": {"r²SCAN": 2.97, "r²SCAN+rVV10": 2.85, "PBEsol": 3.16, "RPBE": 3.12}, "with zero-point energies": {"r²SCAN": 2.53, "r²SCAN+rVV10": 2.41, "PBEsol": 2.73, "RPBE": 2.69}}}, "binding energy, eV": {"static": {"r²SCAN": 2.46, "r²SCAN+rVV10": 2.47, "PBEsol": 2.21, "RPBE": 2.03}, "with zero-point energies": {"r²SCAN": 2.46, "r²SCAN+rVV10": 2.47, "PBEsol": 2.21, "RPBE": 2.04}}, "agreement": "r²SCAN, r²SCAN+rVV10, PBEsol and RPBE put the static binding energy from 2.03 to 2.47 eV, a spread of 18% of r²SCAN's value.", "log₁₀ of the vacancies per host atom that would trap half of the guests": {"100 °C": {"r²SCAN": -33.7, "r²SCAN+rVV10": -33.8, "PBEsol": -30.2, "RPBE": -27.4}, "400 °C": {"r²SCAN": -18.7, "r²SCAN+rVV10": -18.8, "PBEsol": -16.7, "RPBE": -15.2}, "800 °C": {"r²SCAN": -11.7, "r²SCAN+rVV10": -11.8, "PBEsol": -10.5, "RPBE": -9.5}}, "in r²SCAN": {"form": "The guest lies 1.22 Å from the nearest site, which is one of Au. Site with no atom of its own within 0.7 Å: Au (1.2 Å from the guest).", "guest's nearest atoms' distances, Å": {"Al": [1.96, 1.96, 1.96, 1.96]}, "guest's Bader charge, e": -2.46, "guest's Bader volume, Å³": 19.4, "quanta of the guest's vibrations, meV": [35, 63, 63], "relaxation volume, Å³": -8.5, "strain energy of the fixed cell, eV": 0.02, "atoms around the guest (x y z from it, Å)": "Al -1.37 -1.37 0.33; Al -1.37 1.37 0.33; Al 1.37 -1.37 0.33; Al 1.37 1.37 0.33; Al -1.46 -1.46 -2.81; Al -1.46 1.46 -2.81; Al 1.46 -1.46 -2.81; Al 1.46 1.46 -2.81"}}}, "run_times": ["a perfect crystal, relaxed in r²SCAN in VASP, 4 runs (1 to 3 atoms): 50 to 234 s each on 32 vCPUs (AMD EPYC, Intel Xeon).", "a perfect crystal, relaxed in PBEsol in VASP, 3 runs (1 to 3 atoms): 27 to 57 s each on 32 vCPUs (AMD EPYC).", "a perfect crystal, relaxed in RPBE in VASP, 3 runs (1 to 3 atoms): 27 to 71 s each on 32 vCPUs (AMD EPYC).", "a perfect crystal, relaxed in r²SCAN+rVV10 in VASP, 3 runs (1 to 3 atoms): 52 to 129 s each on 32 vCPUs (AMD EPYC).", "a reference gas, relaxed in r²SCAN in VASP, with its vibrations, 3 runs (2 to 4 atoms): 197 to 542 s each on 16 vCPUs (AMD EPYC).", "a reference gas, relaxed in PBEsol in VASP, with its vibrations, 3 runs (2 to 4 atoms): 131 to 211 s each on 16 vCPUs (AMD EPYC).", "a reference gas, relaxed in RPBE in VASP, with its vibrations, 3 runs (2 to 4 atoms): 90 to 210 s each on 16 vCPUs (AMD EPYC).", "a reference gas, relaxed in r²SCAN+rVV10 in VASP, with its vibrations, 3 runs (2 to 4 atoms): 550 to 1,448 s each on 16 vCPUs (AMD EPYC).", "single points in r²SCAN and r²SCAN+rVV10 in VASP, with Bader charges by critic2, and r²SCAN's levels on the fine mesh, 10 runs (95 to 97 atoms): 1,132 to 6,237 s each on 32 vCPUs (AMD EPYC, Intel Xeon).", "a PBEsol single point in VASP, on the coarse mesh, 10 runs (95 to 97 atoms): 254 to 437 s each on 16 vCPUs (AMD EPYC, Intel Xeon).", "a RPBE single point in VASP, on the coarse mesh, 10 runs (95 to 97 atoms): 264 to 695 s each on 16 vCPUs (AMD EPYC).", "a search for forms and paths with the learned potential PET-MAD-S 1.6, which only proposes structures (97 atoms): 595 s on 8 vCPUs (Intel Xeon).", "a search for forms and paths with the learned potential PET-OMat-S 1.0, which only proposes structures (97 atoms): 521 s on 8 vCPUs (Intel Xeon).", "the choice of the next runs, with any further paths from the learned potential PET-MAD-S 1.6, 8 runs: 2 to 65 s each on 4 vCPUs (AMD EPYC, Intel Xeon).", "a r²SCAN single point in VASP, to screen a proposed structure, 40 runs (95 to 97 atoms): 264 to 754 s each on 16 vCPUs (AMD EPYC, Intel Xeon).", "a r²SCAN relaxation in VASP, with the guest's force constants, 8 runs (96 to 97 atoms): 1,154 to 1,913 s each on 32 vCPUs (AMD EPYC, Intel Xeon).", "a r²SCAN search for a saddle in VASP, with the guest's force constants and a descent to its ends, 5 runs (97 atoms): 1,376 to 2,605 s each on 32 vCPUs (AMD EPYC, Intel Xeon).", "PBEsol single points in VASP, with and without spin, 4 runs (96 to 97 atoms): 744 to 917 s each on 16 vCPUs (AMD EPYC, Intel Xeon).", "a search for single sites' forms with the learned potential PET-MAD-S 1.6, which only proposes structures, 2 runs (95 atoms): 153 to 344 s each on 4 vCPUs (AMD EPYC, Intel Xeon).", "a search for single sites' forms with the learned potential PET-OMat-S 1.0, which only proposes structures, 2 runs (95 atoms): 200 to 285 s each on 4 vCPUs (AMD EPYC).", "a r²SCAN relaxation in VASP, 2 runs (95 atoms): 561 to 625 s each on 32 vCPUs (AMD EPYC).", "a search for the guest's forms at a vacancy with the learned potential PET-MAD-S 1.6, which only proposes structures, 4 runs (96 atoms): 116 to 245 s each on 8 vCPUs (AMD EPYC, Intel Xeon).", "a search for the guest's forms at a vacancy with the learned potential PET-OMat-S 1.0, which only proposes structures, 2 runs (96 atoms): 154 to 155 s each on 8 vCPUs (AMD EPYC)."]}